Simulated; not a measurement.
{"material": "amorphous Si₄₈Ta₃₁Al₁₂Ti₉ oxide", "family": "silicate, aluminate and oxynitride glasses", "design": {"Al": 12, "Mg": 0, "Sr": 0, "La": 0, "Y": 0, "Sc": 0, "Ta": 31, "Ti": 9, "nitrogen": 0}, "nominal_atomic_percent": {"Si": 15.51, "Ta": 10.02, "Al": 3.88, "Ti": 2.91, "O": 67.69}, "method": "One small cell of this glass, which a learned potential quenched from the melt. r²SCAN in the DFT code relaxed the atoms without spin, in a cell whose volume the potential had set, and HSE06 was run on the result. A gap lies between a cell's highest filled and lowest empty levels at Γ, so tail and defect states count. The formation energy is from the elements' crystals and O₂ and N₂ molecules, with no correction. The quench is many orders of magnitude faster than any real melt's, and the glass has no hydrogen or pores, so a deposited film may be denser or lighter. This composition may crystallise or unmix when it is really melted.", "check_against_measurements": "None of these values has been checked against measurements.", "atoms_in_the_cell": {"Al": 4, "O": 54, "Si": 12, "Ta": 8, "Ti": 2}, "shows_crystalline_order": false, "formation_energy_ev_per_atom": -2.951, "r2scan_gap_ev": 2.806, "hse06_gap_ev": 4.147, "relaxation": {"converged": true, "steps": 8, "energy_change_ev": -0.233, "largest_force_left_ev_per_angstrom": 0.035}, "structure_from_the_learned_potential": {"cubic_cell_side_angstrom": 10.75, "positions_angstrom": {"Al": [[4.117, 9.186, 10.148], [9.691, 5.967, 5.841], [5.517, 0.835, 6.484], [7.977, 3.33, 2.569]], "O": [[3.594, 3.694, 8.557], [7.182, 1.068, 6.784], [7.434, 4.941, 2.343], [3.049, 9.035, 8.8], [6.65, 5.776, 8.253], [1.355, 6.901, 1.302], [0.595, 10.23, 5.065], [7.923, 3.528, 7.519], [9.664, 6.107, 1.724], [7.935, 5.684, 5.964], [1.555, 3.999, 3.445], [9.524, 2.935, 10.612], [0.487, 8.333, 8.642], [9.754, 3.204, 2.767], [4.936, 2.537, 0.151], [5.229, 1.249, 2.8], [4.506, 1.501, 7.795], [3.037, 0.096, 3.563], [9.974, 0.722, 0.389], [6.909, 2.871, 3.884], [4.805, 2.081, 5.336], [5.579, 4.24, 6.544], [4.25, 3.599, 3.329], [7.468, 2.312, 1.159], [10.312, 4.513, 5.057], [10.291, 7.571, 5.247], [10.262, 6.065, 7.482], [4.287, 8.349, 3.446], [3.13, 4.586, 5.456], [1.242, 1.765, 2.042], [3.483, 8.475, 0.875], [3.266, 5.924, 3.021], [8.703, 7.823, 8.74], [4.43, 0.214, 10.342], [2.114, 2.265, 6.586], [5.647, 8.363, 9.648], [7.436, 0.148, 0.404], [7.471, 6.408, 0.189], [9.159, 8.935, 0.882], [1.271, 10.626, 7.663], [6.856, 9.869, 3.84], [1.852, 8.405, 6.428], [8.074, 1.484, 9.176], [4.943, 10.208, 5.62], [1.931, 2.071, 10.105], [7.527, 7.619, 2.44], [0.444, 1.914, 4.523], [10.465, 6.285, 10.034], [0.787, 9.962, 1.949], [5.662, 9.883, 1.668], [1.628, 8.225, 3.783], [9.788, 1.661, 7.124], [0.849, 4.435, 0.726], [9.085, 10.596, 2.686]], "Si": [[10.042, 10.159, 1.413], [1.731, 9.063, 7.926], [0.088, 3.481, 3.962], [0.823, 8.525, 5.153], [0.199, 5.945, 0.763], [10.209, 7.097, 8.68], [8.214, 1.938, 7.636], [8.485, 1.575, 0.006], [5.358, 2.543, 3.825], [7.064, 4.796, 6.963], [3.018, 4.551, 3.813], [8.051, 6.247, 1.733]], "Ta": [[3.778, 1.992, 9.565], [0.509, 2.604, 0.546], [0.664, 1.115, 6.375], [7.557, 9.485, 2.107], [4.91, 10.052, 3.751], [3.864, 3.369, 6.718], [2.759, 7.625, 2.381], [7.046, 7.203, 9.355]], "Ti": [[1.325, 0.396, 3.299], [5.778, 0.978, 0.927]]}}, "structure_relaxed_by_dft": {"cubic_cell_side_angstrom": 10.75, "positions_angstrom": {"Al": [[4.148, 9.154, 10.149], [9.704, 5.973, 5.836], [5.535, 0.85, 6.463], [7.993, 3.334, 2.564]], "O": [[3.555, 3.683, 8.533], [7.194, 1.089, 6.782], [7.409, 4.933, 2.347], [3.077, 9.044, 8.785], [6.656, 5.806, 8.242], [1.306, 6.933, 1.352], [0.595, 10.237, 5.079], [7.933, 3.531, 7.572], [9.64, 6.09, 1.766], [7.952, 5.647, 5.964], [1.554, 4.012, 3.436], [9.564, 2.925, 10.569], [0.514, 8.347, 8.721], [9.783, 3.216, 2.727], [4.944, 2.556, 0.073], [5.241, 1.254, 2.773], [4.525, 1.54, 7.77], [3.01, 0.114, 3.543], [9.976, 0.734, 0.448], [6.921, 2.868, 3.87], [4.824, 2.1, 5.3], [5.593, 4.216, 6.627], [4.261, 3.598, 3.258], [7.504, 2.316, 1.147], [10.306, 4.507, 5.043], [10.291, 7.569, 5.213], [10.294, 6.109, 7.474], [4.284, 8.37, 3.469], [3.168, 4.546, 5.417], [1.247, 1.75, 2.056], [3.483, 8.422, 0.855], [3.277, 5.93, 3.005], [8.706, 7.836, 8.73], [4.414, 0.215, 10.305], [2.11, 2.258, 6.608], [5.711, 8.405, 9.668], [7.42, 0.136, 0.436], [7.506, 6.356, 0.168], [9.137, 8.926, 0.871], [1.251, 10.609, 7.654], [6.824, 9.85, 3.81], [1.816, 8.378, 6.456], [8.075, 1.45, 9.195], [4.926, 10.23, 5.607], [1.933, 2.094, 10.136], [7.467, 7.599, 2.407], [0.426, 1.909, 4.526], [10.432, 6.287, 10.049], [0.759, 9.943, 1.988], [5.611, 9.904, 1.638], [1.655, 8.249, 3.81], [9.793, 1.678, 7.14], [0.833, 4.462, 0.759], [9.026, 10.567, 2.686]], "Si": [[10.009, 10.142, 1.437], [1.737, 9.053, 7.939], [0.094, 3.479, 3.958], [0.819, 8.525, 5.172], [0.162, 5.972, 0.787], [10.223, 7.116, 8.686], [8.226, 1.943, 7.66], [8.514, 1.577, 0.012], [5.373, 2.558, 3.788], [7.092, 4.794, 6.992], [3.037, 4.532, 3.776], [8.027, 6.234, 1.733]], "Ta": [[3.763, 2.003, 9.558], [0.51, 2.637, 0.586], [0.663, 1.119, 6.383], [7.519, 9.464, 2.086], [4.893, 10.052, 3.747], [3.892, 3.357, 6.708], [2.744, 7.626, 2.388], [7.081, 7.202, 9.362]], "Ti": [[1.306, 0.387, 3.303], [5.783, 0.935, 0.902]]}}, "run_times": ["a learned potential's quench at 7 K/ps in LAMMPS, 4 melts to a run, 4 runs (399 to 403 atoms): 2,616 to 2,755 s each on 4 vCPUs (Intel Xeon).", "a learned potential's quench of 6 small cells in LAMMPS (80 atoms): 174 s on 4 vCPUs (AMD EPYC).", "r²SCAN relaxation, 6 runs (80 to 84 atoms): 32 to 125 s each on 16 vCPUs (AMD EPYC, Intel Xeon).", "r²SCAN single point, 6 runs (80 to 84 atoms): 7 to 18 s each on 16 vCPUs (AMD EPYC, Intel Xeon).", "HSE06 single point, 6 runs (80 to 84 atoms): 19 to 54 s each on 16 vCPUs (AMD EPYC, Intel Xeon)."]}